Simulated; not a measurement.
{"subject": "a clean grain boundary", "material": "CuAl2 (θ phase)", "boundary": "Σ5 (210)[001] symmetric tilt boundary", "method": "Plane-wave PAW DFT in our DFT code, at 0 K, without vibrations or spin–orbit coupling. The cell is a periodic bicrystal of 108 atoms, with two equivalent boundaries about 12 Å apart. r²SCAN relaxed its atoms (to 0.01 eV/Å, from a shaken start in place of the program's test for saddles) and its third vector, with the other two held at r²SCAN's bulk lattice. The boundary's energy is the bicrystal's excess over the perfect crystal, on the same k-points in the plane. The work of separation is the energy to part one boundary into two faces in the same repeat, so it has no plastic work and no larger reconstruction. The faces are as the cut leaves them, and may keep part of the boundary. r²SCAN relaxed the faces on a coarser mesh, and their energy is on the bicrystal's. The values in PBEsol and RPBE are single points on r²SCAN's structures, scaled evenly to each method's own bulk volume. The bicrystal's mesh has 56 k-points, a Gaussian smearing of 0.15 eV is extrapolated to none, and the smooth cutoff's middle is 450 eV in r²SCAN, 450 eV in PBEsol and 450 eV in RPBE. The search for lower electronic states was on for these energies.", "search": "Potentials only proposed the structures. 2,852 trials, many with annealing, varied the grains' slide and the boundary's number of atoms, in repeats of up to 2 coincidence cells, at the crystal's own composition. Most ran on the learned potential NEP89, and the learned potential PET-MAD ranked the best. The first two searches, which were independent, ended on the same energy. r²SCAN relaxed 4 candidates, and this is the lowest that ended soundly, or the simplest within 0.003 J/m² plus 0.7% of it. The cut is the weakest that the potential found among 115 flat and wavy ones, with the two weakest compared in r²SCAN.", "lab_check": "Our energies of conducting compounds' boundaries have no lab check, as we found no usable measurement.", "our_tests": "These are of samples from all our crystals. Of 62 boundaries searched again, about three times as long and from other seeds, 4 fell by 3 to 5% in energy and no other by over 1%. In 30, grains 1.7 times as thick changed the energy by 1.3% on average (at most 6.5%), and the excess volume by 0.03 Å (10% of its mean). Relaxing 13 again, with no symmetry and the program's own tolerances and test for saddles, left 12 within 0.5%, while one grain of the other transformed. On six, VASP's r²SCAN was within 3% of our DFT code's in the work of separation, and in the energy within 4%, or 0.003 J/m² for a twin of 0.02.", "doubts": ["Its work of separation is an upper bound, as a larger repeat or a further search may find a weaker cut."], "geometry": {"relation": "The upper grain is the lower one turned by 180° about the boundary's normal.", "disorientation_deg": 36.9, "lower_grain's_directions": {"x": "[001]", "y": "[1-20]"}, "r²SCAN_lattice_constants_A": [6.001, 6.001, 4.8], "in_series": ["symmetric tilt about [001], at 53.1° (the tilt angle, which is 0° on (100))", "twins by 180° about the boundary's normal"]}, "boundary_energy_J_m2": {"r²SCAN": 0.379, "PBEsol": 0.384, "RPBE": 0.333}, "work_of_separation_J_m2": {"r²SCAN": 2.13, "PBEsol": 2.35, "RPBE": 1.71}, "agreement": "The methods agree on the sign of the boundary's energy, and span 13% of r²SCAN's value. The methods agree on the sign of the work of separation, and span 30% of r²SCAN's value.", "r²SCAN_form": {"about": "A bond joins unlike atoms within 3.2 Å, so any between like atoms go uncounted. An atom is disturbed if its nearest shells, of twelve or more atoms, lie, as a root mean square, over a tenth of the shortest bond from their places in either grain. A hole's radius is the distance from its middle to the nearest nucleus. Counts are for one boundary.", "excess_volume_A3_per_A2": 0.02, "repeat_in_coincidence_cells": 1, "repeat's_area_A2": 64.4, "the_boundary's_plane_is": "a glide plane", "disturbed_atoms_per_nm2": 37.3, "net_bonds_missing_per_nm2": 0.0, "bonds_cut_in_separation_per_nm2": 24.8, "shortest_distances_A": {"bicrystal": {"Al–Al": 2.61, "Al–Cu": 2.37, "Cu–Cu": 2.34}, "bulk": {"Al–Al": 2.7, "Al–Cu": 2.56, "Cu–Cu": 2.4}}, "roomiest_hole's_radius_A": {"bicrystal": 1.97, "bulk": 1.85}}, "r²SCAN_sites": {"about": "The 12 most disturbed of the boundary's unlike sites, and then the bulk's.", "columns": ["element", "height_over_the_boundary_A", "in_each_repeat", "bonds", "shortest_bond_A", "mean_bond_A", "voronoi_volume_A3", "bader_charge_e"], "rows": [["Al", 0.37, 2, 4, 2.37, 2.38, 13.7, 1.25], ["Al", 0.48, 2, 4, 2.8, 2.82, 17.1, 0.58], ["Al", 1.79, 2, 2, 2.52, 2.52, 15.6, 0.14], ["Al", 1.66, 2, 6, 2.63, 2.66, 16.1, 1.29], ["Cu", 0.71, 4, 8, 2.37, 2.57, 12.2, -2.04], ["Cu", 2.1, 4, 8, 2.38, 2.56, 12.2, -2.1], ["Cu", 3.33, 4, 8, 2.52, 2.56, 12.2, -2.1], ["Al", 0.76, 2, 4, 2.48, 2.5, 15.2, 1.39], ["Al", 1.07, 2, 4, 2.55, 2.56, 16.1, 1.09], ["Al", 2.46, 2, 4, 2.54, 2.55, 15.3, 1.23], ["Al", 3.21, 2, 4, 2.58, 2.59, 15.8, 1.01], ["Al", 3.42, 2, 4, 2.52, 2.52, 15.9, 1.14], ["Cu", "bulk", null, 8, 2.56, 2.56, 12.1, -2.11], ["Al", "bulk", null, 4, 2.56, 2.56, 15.6, 1.06]]}, "r²SCAN_other_forms": [{"repeat_in_coincidence_cells": 1, "boundary_energy_J_m2": 0.446, "excess_volume_A3_per_A2": 0.06}, {"repeat_in_coincidence_cells": 1, "boundary_energy_J_m2": 0.523, "excess_volume_A3_per_A2": -0.04}], "r²SCAN_structure": {"about": "The relaxed bicrystal, in Cartesian Å. One boundary lies at z = 12.09, and the other at about 0.", "cell": [[4.8, 0.0, 0.0], [0.0, 13.42, 0.0], [0.0, 0.0, 24.188]], "atoms": ["Al 3.60 12.50 0.37", "Al 3.60 4.99 0.48", "Cu 4.78 7.51 0.71", "Cu 2.42 7.51 0.71", "Al 3.60 9.70 0.76", "Al 3.60 2.17 1.07", "Al 1.20 0.35 1.66", "Al 1.20 3.57 1.79", "Cu 0.03 11.43 2.10", "Cu 2.37 11.43 2.10", "Al 1.20 9.19 2.18", "Al 1.20 6.13 2.46", "Al 3.60 7.49 2.98", "Al 3.60 4.28 3.21", "Cu 2.40 1.98 3.33", "Cu 0.00 1.98 3.33", "Al 3.60 13.19 3.42", "Al 3.60 10.02 3.83", "Al 1.20 11.49 4.33", "Al 1.20 8.27 4.69", "Cu 2.40 6.01 4.70", "Cu 4.80 6.01 4.70", "Al 1.20 3.75 4.75", "Al 1.20 0.63 5.14", "Al 3.60 2.08 5.60", "Al 3.60 12.33 6.00", "Cu 2.40 10.06 6.05", "Cu 4.80 10.06 6.05", "Al 3.60 7.80 6.10", "Al 3.60 4.63 6.50", "Al 1.20 6.08 6.96", "Al 1.20 2.96 7.34", "Cu 2.40 0.70 7.40", "Cu 4.80 0.70 7.40", "Al 1.20 11.86 7.41", "Al 1.20 8.64 7.76", "Al 3.60 10.10 8.27", "Al 3.60 6.93 8.67", "Cu 0.00 4.73 8.76", "Cu 2.40 4.73 8.76", "Al 3.60 2.43 8.88", "Al 3.60 12.64 9.12", "Al 1.20 0.58 9.63", "Al 1.20 10.94 9.92", "Cu 0.03 8.70 9.99", "Cu 2.37 8.70 9.99", "Al 1.20 3.14 10.30", "Al 1.20 6.36 10.44", "Al 3.60 4.54 11.02", "Al 3.60 10.43 11.34", "Cu 2.42 12.61 11.39", "Cu 4.78 12.61 11.39", "Al 3.60 1.72 11.62", "Al 3.60 7.63 11.72", "Al 1.20 0.92 12.47", "Al 1.20 8.43 12.57", "Cu 0.02 5.90 12.80", "Cu 2.38 5.90 12.80", "Al 1.20 3.72 12.85", "Al 1.20 11.25 13.16", "Al 3.60 13.07 13.75", "Al 3.60 9.84 13.89", "Cu 4.77 1.99 14.20", "Cu 2.43 1.99 14.20", "Al 3.60 4.23 14.27", "Al 3.60 7.29 14.56", "Al 1.20 5.93 15.07", "Al 1.20 9.14 15.30", "Cu 2.40 11.44 15.43", "Cu 4.80 11.44 15.43", "Al 1.20 0.23 15.52", "Al 1.20 3.39 15.92", "Al 3.60 1.93 16.42", "Al 3.60 5.15 16.78", "Cu 2.40 7.41 16.79", "Cu 0.00 7.41 16.79", "Al 3.60 9.66 16.85", "Al 3.60 12.79 17.23", "Al 1.20 11.34 17.69", "Al 1.20 1.09 18.09", "Cu 2.40 3.35 18.14", "Cu 0.00 3.35 18.14", "Al 1.20 5.62 18.19", "Al 1.20 8.79 18.59", "Al 3.60 7.34 19.05", "Al 3.60 10.46 19.43", "Cu 2.40 12.72 19.49", "Cu 0.00 12.72 19.49", "Al 3.60 1.56 19.50", "Al 3.60 4.78 19.86", "Al 1.20 3.31 20.36", "Al 1.20 6.48 20.76", "Cu 4.80 8.69 20.86", "Cu 2.40 8.69 20.86", "Al 1.20 10.99 20.98", "Al 1.20 0.78 21.21", "Al 3.60 12.84 21.72", "Al 3.60 2.48 22.01", "Cu 4.77 4.72 22.09", "Cu 2.43 4.72 22.09", "Al 3.60 10.28 22.40", "Al 3.60 7.06 22.53", "Al 1.20 8.88 23.12", "Al 1.20 2.99 23.43", "Cu 2.38 0.81 23.48", "Cu 0.02 0.81 23.48", "Al 1.20 11.70 23.71", "Al 1.20 5.79 23.81"]}, "run_times": ["search for the boundary's low forms, on the learned potential NEP89 (in LAMMPS) and the learned potential PET-MAD, 4 runs: 1,220 to 1,603 s each on 16 vCPUs (AMD EPYC).", "r²SCAN relaxation of the bulk, in our DFT code (6 atoms): 121 s on 16 vCPUs (AMD EPYC).", "r²SCAN relaxation of one form of the boundary, with single points of it and of the perfect crystal, in our DFT code, 3 runs (108 to 114 atoms): 231 to 472 s each on 16 vCPUs (AMD EPYC).", "r²SCAN relaxation of one form of the boundary, with single points of it and of the perfect crystal, in our DFT code (228 atoms): 601 s on 32 vCPUs (AMD EPYC).", "r²SCAN single points of the bicrystal and the perfect crystal, in our DFT code, 3 runs (108 to 114 atoms): 372 to 712 s each on 32 vCPUs (AMD EPYC, Intel Xeon).", "search for the weakest cut, on the learned potential PET-MAD (108 atoms): 107 s on 16 vCPUs (AMD EPYC).", "r²SCAN relaxation and single point of the cleaved cell, in our DFT code, 2 runs (108 atoms): 586 to 628 s each on 32 vCPUs (Intel Xeon).", "PBEsol relaxation of the bulk, in our DFT code (6 atoms): 106 s on 16 vCPUs (AMD EPYC).", "PBEsol single points of the bicrystal and the perfect crystal, in our DFT code (108 atoms): 225 s on 16 vCPUs (Intel Xeon).", "PBEsol single point of the cleaved cell, in our DFT code (108 atoms): 148 s on 32 vCPUs (Intel Xeon).", "RPBE relaxation of the bulk, in our DFT code (6 atoms): 94 s on 16 vCPUs (AMD EPYC).", "RPBE single points of the bicrystal and the perfect crystal, in our DFT code (108 atoms): 242 s on 16 vCPUs (AMD EPYC).", "RPBE single point of the cleaved cell, in our DFT code (108 atoms): 162 s on 32 vCPUs (AMD EPYC)."]}